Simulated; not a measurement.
{"series": "Ordered monolayers: R = 1H,1H,2H,2H-perfluorohexyl; bare Co(0001); 3.17 molecules per nm²", "what_changes": "the head", "about": "These values are gathered from the members' own records, and the series may have further members that aren't given here. A pair of members is compared in the methods that have both. The methods disagree on it if two put it in opposite orders, each by more than any stated margin, and it's otherwise too close to tell if one is within that margin. Signs are counted likewise. A percentage is null where the mean size is within the margin. Agreement between methods doesn't show that they're right.", "quantities": [{"quantity": "the energy of the equation, per molecule, in eV", "methods_and_checks": ["Plane-wave PAW DFT in VASP 6.6.1, at 0 K with no vibrations. rev-vdW-DF2 relaxed the structures, and r²SCAN+rVV10, optB88-vdW and BEEF-vdW are single points on those. These calculations missed our marks against measured monolayers, as their changes of work function are off by 69 to 87%, mostly too negative, and their energies are unchecked. A second, harder search of 55 random layers found a packing over 0.1 eV lower for 3 of them, by up to 0.3 eV (16%). It moved their changes of work function, which depend strongly on the packing, by about 0.14 eV (12%) on average, and by up to 1.6 eV."], "members": [{"member": "R–COOH → RCOO* + ½ H₂", "rev-vdW-DF2": -1.42, "r²SCAN+rVV10": -1.58, "optB88-vdW": -1.79, "BEEF-vdW": -1.22}, {"member": "R–PO(OH)₂ → RPO₃H* + ½ H₂", "rev-vdW-DF2": -2.0, "r²SCAN+rVV10": -2.21, "optB88-vdW": -2.41, "BEEF-vdW": -1.67}, {"member": "R–SH → RS* + ½ H₂", "rev-vdW-DF2": -2.09, "r²SCAN+rVV10": -2.16, "optB88-vdW": -2.28, "BEEF-vdW": -1.63}], "agreement": {"margin": 0.1, "all methods": {"on_each_member's_sign": {"agree": 3, "disagree": 0}, "on_each_pair's_order": {"agree": 2, "disagree": 0, "too_close_to_tell": 1}}, "r²SCAN+rVV10 against rev-vdW-DF2": {"on_each_member's_sign": {"agree": 3, "disagree": 0}, "on_each_pair's_order": {"agree": 2, "disagree": 0, "too_close_to_tell": 1}, "mean_difference": -0.147, "mean_absolute_difference_as_percent_of_the_mean_size": 8.0, "mean_absolute_difference_in_changes_between_members_as_percent_of_their_mean_size": 20.9}, "optB88-vdW against rev-vdW-DF2": {"on_each_member's_sign": {"agree": 3, "disagree": 0}, "on_each_pair's_order": {"agree": 2, "disagree": 0, "too_close_to_tell": 1}, "mean_difference": -0.323, "mean_absolute_difference_as_percent_of_the_mean_size": 17.6, "mean_absolute_difference_in_changes_between_members_as_percent_of_their_mean_size": 32.8}, "BEEF-vdW against rev-vdW-DF2": {"on_each_member's_sign": {"agree": 3, "disagree": 0}, "on_each_pair's_order": {"agree": 2, "disagree": 0, "too_close_to_tell": 1}, "mean_difference": 0.33, "mean_absolute_difference_as_percent_of_the_mean_size": 18.0, "mean_absolute_difference_in_changes_between_members_as_percent_of_their_mean_size": 38.8}}}, {"quantity": "the change of work function, in eV", "methods_and_checks": ["Plane-wave PAW DFT in VASP 6.6.1, at 0 K with no vibrations. rev-vdW-DF2 relaxed the structures, and r²SCAN+rVV10, optB88-vdW and BEEF-vdW are single points on those. These calculations missed our marks against measured monolayers, as their changes of work function are off by 69 to 87%, mostly too negative, and their energies are unchecked. A second, harder search of 55 random layers found a packing over 0.1 eV lower for 3 of them, by up to 0.3 eV (16%). It moved their changes of work function, which depend strongly on the packing, by about 0.14 eV (12%) on average, and by up to 1.6 eV."], "members": [{"member": "R–COOH → RCOO* + ½ H₂", "rev-vdW-DF2": -0.25, "r²SCAN+rVV10": -0.31, "optB88-vdW": -0.18, "BEEF-vdW": -0.08}, {"member": "R–PO(OH)₂ → RPO₃H* + ½ H₂", "rev-vdW-DF2": -0.23, "r²SCAN+rVV10": -0.28, "optB88-vdW": -0.16, "BEEF-vdW": -0.06}, {"member": "R–SH → RS* + ½ H₂", "rev-vdW-DF2": -0.71, "r²SCAN+rVV10": -0.78, "optB88-vdW": -0.66, "BEEF-vdW": -0.52}], "agreement": {"margin": 0.3, "all methods": {"on_each_member's_sign": {"agree": 1, "disagree": 0, "too_close_to_tell": 2}, "on_each_pair's_order": {"agree": 2, "disagree": 0, "too_close_to_tell": 1}}, "r²SCAN+rVV10 against rev-vdW-DF2": {"on_each_member's_sign": {"agree": 1, "disagree": 0, "too_close_to_tell": 2}, "on_each_pair's_order": {"agree": 2, "disagree": 0, "too_close_to_tell": 1}, "mean_difference": -0.06, "mean_absolute_difference_as_percent_of_the_mean_size": 15.1, "mean_absolute_difference_in_changes_between_members_as_percent_of_their_mean_size": 4.2}, "optB88-vdW against rev-vdW-DF2": {"on_each_member's_sign": {"agree": 1, "disagree": 0, "too_close_to_tell": 2}, "on_each_pair's_order": {"agree": 2, "disagree": 0, "too_close_to_tell": 1}, "mean_difference": 0.0633, "mean_absolute_difference_as_percent_of_the_mean_size": 16.0, "mean_absolute_difference_in_changes_between_members_as_percent_of_their_mean_size": 4.2}, "BEEF-vdW against rev-vdW-DF2": {"on_each_member's_sign": {"agree": 1, "disagree": 0, "too_close_to_tell": 2}, "on_each_pair's_order": {"agree": 2, "disagree": 0, "too_close_to_tell": 1}, "mean_difference": 0.177, "mean_absolute_difference_as_percent_of_the_mean_size": 44.5, "mean_absolute_difference_in_changes_between_members_as_percent_of_their_mean_size": 4.2}}}]}